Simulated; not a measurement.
{"property": "local vibrational modes of a defect", "host": "Hf₀.₅Zr₀.₅O₂ in hafnia's polar orthorhombic form, with Hf and Zr in alternate (001) planes", "formula": "HfZrO4", "defect": "C on a site of O paired with Y on a site of Zr", "symbol": "C_O–Y_Zr", "charge": "+1", "space_group_of_the_host": "Pc", "series": ["Local modes of C on a site of O paired with another defect, in Hf₀.₅Zr₀.₅O₂ in hafnia's polar orthorhombic form, with Hf and Zr in alternate (001) planes", "Local modes of C_O–Y_Zr in Hf₀.₅Zr₀.₅O₂ in hafnia's polar orthorhombic form, with Hf and Zr in alternate (001) planes, by charge", "Local modes of C_O–Y_Zr(+1) across hosts"], "method": "Every value is calculated by DFT, and not measured, in the plane-wave PAW program VASP 6.6.1, and is in the meta-GGA r²SCAN unless it's under another method's name. The cell has 96 sites, on the lattice of r²SCAN in our DFT code, with one mean-value k-point, a cutoff of 500 eV and the PAW files C_GW_new, Hf_sv_GW, O_GW_new, Y_sv and Zr_sv_GW. Its charge has a uniform background, and its forces no correction for that. Each run began with a rough one in PBEsol, from neutral atoms, whose mismatch in charge can set off a BRMIX warning there. The form and spin that it starts from were the lowest at this charge in HSE06, in a search of many sites, shapes and spins in our DFT code, on an earlier build, in which this charge is stable for some Fermi levels. That leaves out states whose carrier spreads into the host's bands. Such a search misses a lower form in about 4% of cases. r²SCAN relaxed that start, and moved the light atom (C#1) by ±0.02 Å along three axes. The other force constants began as the perfect supercell's in r²SCAN, with guessed springs for new bonds. Those that a local mode needs were then calculated, by further moves along it, until at least 95% of it lay along calculated moves. That analysis is by our own code. To compare methods, the screened hybrid HSE06 and the GGAs PBEsol and RPBE were each set to relax the defect in that cell, and to move it there along the highest of those modes, up to three (only the highest of a degenerate set), allowing for a small change in their shape. All keep that one lattice. Each method's own would change its values. There is no dispersion term, spin–orbit coupling, temperature or zero-point expansion of the lattice.", "lab_check": "For modes of heavier atoms, r²SCAN passed a check against 45 measured lines in semiconductors, with none in an oxide. It found no mode for one. Its harmonic values of the rest were 2.0% off on average and 9% at worst, and its changes between defects in one host were 8% off, with the right sign in 269 of the 270 that were over 3%. HSE06 was about 2% off, and PBEsol and RPBE 3 to 4% too low. Over both H and heavier atoms, 45 isotope shifts were 4.6% off. Most of the measured lines were read in abstracts, reviews and tables, and no mode in a gap of the host's bands was among them.", "known_error": "In 95 defects in oxides, nitrides and other crystals with wide gaps, a cell of about twice this size changed local modes by 0.5% on average and 2.6% at most, but for one that relaxed otherwise. A 2×2×2 k-mesh changed those of about 120 defects by 0.2% on average and 3% at most. Harder PAW files at 950 eV changed 115 defects' modes by 0.5% on average and 7% at most. Moving every atom changed three defects' by at most 0.2%. A mode near a band's edge can count as local in one cell and not in another, and one can be missed if it's weakly localised, above all in a gap, or if it lies mostly on a displaced neighbour. Under 1,000 cm⁻¹ HSE06's values, which come from its forces, are now and then rough. ", "definitions": "A local mode here lies outside the perfect crystal's phonon bands (over 1% above their top, or in a gap and 2.5% clear of them), and has at least 30% of its kinetic energy on the light atoms and their neighbours. The defect's other atoms may have modes of their own, which are given apart, and only where they were calculated and lie over 2% above the bands. The point group is that of the atoms within about 3 Å of the defect, to 0.05 Å. Modes that it makes degenerate are given as one, at their mean, since the cell's shape and its k-points can split them, and can lower the point group too. Wavenumbers are harmonic unless they're called anharmonic, and are for each element's commonest isotope. Whether a mode shows in infrared absorption or Raman scattering isn't calculated. A light atom's force constants and own wavenumbers are with every other atom held, along its three principal axes, and aren't lines of a spectrum. Its quartiles are those of the wavenumbers among which its kinetic energy along that axis is shared once all atoms move. Inside the host's bands these are rough, since they rest mostly on the perfect crystal's force constants, and are no sharp lines. A small v is a vacancy.", "structure_in_r²SCAN": {"shape": "One Y lies on a 7-fold site of Zr, with 7 O at 2.19 to 2.86 Å and 1 C at 2.59 Å. One C lies between the sites, with 2 O at 1.49 to 1.50 Å, 2 Hf at 2.11 to 2.33 Å and 1 Y at 2.59 Å. A 3-fold site of O is empty, 1.93 Å from the Y and 1.64 Å from the C. Those two atoms are 2.59 Å apart.", "point_group": "C1", "atoms_Å": {"C#1": "0.000 0.000 0.000", "O#2": "-1.188 0.076 -0.896", "O#3": "1.054 -0.598 -0.881", "Hf#4": "-0.668 -1.962 -0.379", "Hf#5": "1.988 1.194 -0.217", "Y#6": "-0.781 1.065 2.228"}, "largest_force_left_eV/Å": 0.004}, "electrons_in_r²SCAN": {"net_spin_μB": 0, "least_gap_within_one_spin_at_the_k_point_eV": 2.65, "energies_of_other_net_spins_above_it_unrelaxed_eV": {"2 μB": 2.72}}, "top_of_the_host's_phonon_bands_in_r²SCAN": "784 cm⁻¹, from the force constants of a perfect cell of 144 sites. Those lack the long-range field of the longest longitudinal optical waves, which may lie higher, or in a gap. Without that field a gap among the optical bands can also close, and a mode in it then isn't listed.", "local_modes": [{"r²SCAN_wavenumber_cm⁻¹": 915, "degeneracy": 1, "lies": "17% above the host's phonon bands", "shares_of_its_kinetic_energy": {"C#1": 0.74, "O#2": 0.12, "O#3": 0.11}, "moves_for_a_longest_of_1": {"C#1": "0.22 0.63 0.75", "O#2": "-0.18 0.03 -0.29", "O#3": "0.15 -0.12 -0.28"}, "changes_of_bonds_with_those_moves": {"C#1–O#2": 0.91, "C#1–O#3": 0.85, "C#1–Hf#4": 0.81, "C#1–Hf#5": -0.45, "C#1–Y#6": -0.84}, "isotopes_in_r²SCAN": [{"change": "¹³C in place of ¹²C at C#1", "wavenumber_cm⁻¹": 889, "shift_cm⁻¹": -26.0}], "by_method_cm⁻¹": {"r²SCAN": 915, "HSE06": 947, "PBEsol": 910, "RPBE": 900}, "methods'_range_as_%_of_their_mean": 5.1}], "light_atoms_in_r²SCAN": [{"atom": "C#1", "neighbours_Å": {"O#2": 1.49, "O#3": 1.498, "Hf#4": 2.107, "Hf#5": 2.329, "Y#6": 2.59}, "principal_axes": [{"axis": "0.29 0.75 0.59", "force_constant_eV/Å²": 30.5, "own_wavenumber_cm⁻¹": 831, "quartiles_cm⁻¹": [740, 910, 910]}, {"axis": "0.52 0.40 -0.76", "force_constant_eV/Å²": 17.1, "own_wavenumber_cm⁻¹": 623, "quartiles_cm⁻¹": [400, 690, 740]}, {"axis": "0.80 -0.53 0.27", "force_constant_eV/Å²": 13.1, "own_wavenumber_cm⁻¹": 545, "quartiles_cm⁻¹": [340, 560, 690]}]}], "bonds_by_method_Å": {"mean from C#1 to O#2 and O#3": {"r²SCAN": 1.494, "HSE06": 1.477, "PBEsol": 1.483, "RPBE": 1.502}}, "host_crystal": {"primitive_cell_Å": ["0.0000 5.0511 0.0000", "-0.0077 0.0000 5.0781", "5.2654 0.0000 -0.0080"], "supercell_matrices": {"96 sites": [[0, 0, 2], [1, 2, 0], [-2, 0, 1]]}}, "run_times": ["r²SCAN relaxation, force constants and local modes, in VASP, in the small cell (96 atoms): 4,758 s on 16 vCPUs (Intel Xeon).", "HSE06 relaxation and displacements, in VASP, in the small cell (96 atoms): 5,932 s on 32 vCPUs (AMD EPYC).", "PBEsol relaxation and displacements, in VASP, in the small cell (96 atoms): 642 s on 16 vCPUs (AMD EPYC).", "RPBE relaxation and displacements, in VASP, in the small cell (96 atoms): 976 s on 16 vCPUs (AMD EPYC).", "r²SCAN single point at another spin, in VASP, in the small cell (96 atoms): 397 s on 16 vCPUs (Intel Xeon)."]}